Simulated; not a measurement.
{"material": "amorphous Ge₃₉S₃₆.₆Se₂₄.₄", "family": "chalcogenide glasses", "design": {"Ge": 39, "As": 0, "Sb": 0, "Si": 0, "Ga": 0, "chalcogens": {"S": 60, "Se": 40}}, "nominal_atomic_percent": {"Ge": 39, "S": 36.6, "Se": 24.4}, "method": "One small cell of this glass, which a learned potential quenched from the melt. r²SCAN-D3 in the DFT code relaxed the atoms without spin, in a cell whose volume the potential had set, and HSE06 was run on the result. A gap lies between a cell's highest filled and lowest empty levels at Γ. The gap without tail states leaves about four orbitals per hundred atoms out of each band. The formation energy is from the elements' crystals, with no correction. The quench is many orders of magnitude faster than any real melt's, and the glass has no hydrogen or pores, so a deposited film may be denser or lighter. This composition may crystallise or unmix when it is really melted. In tests r²SCAN-D3 lowered the potential's resting cells by 20 to 75 meV/atom, so the potential's structures are approximate.", "check_against_measurements": "None of these values has been checked against measurements.", "atoms_in_the_cell": {"Ge": 31, "S": 29, "Se": 19}, "shows_crystalline_order": false, "formation_energy_ev_per_atom": -0.244, "r2scan_gap_ev": 1.293, "r2scan_gap_without_tail_states_ev": 1.957, "hse06_gap_ev": 1.719, "hse06_gap_without_tail_states_ev": 2.488, "relaxation": {"converged": true, "steps": 10, "energy_change_ev": -1.168, "largest_force_left_ev_per_angstrom": 0.056}, "structure_from_the_learned_potential": {"cubic_cell_side_angstrom": 12.962, "positions_angstrom": {"Ge": [[10.049, 1.21, 12.489], [12.817, 12.337, 11.776], [2.434, 5.451, 0.914], [6.552, 1.725, 4.338], [2.131, 10.025, 11.095], [6.663, 8.291, 4.248], [11.85, 10.09, 11.66], [9.32, 8.019, 0.955], [6.792, 2.399, 0.427], [3.687, 11.74, 7.063], [12.367, 0.833, 6.81], [11.426, 0.278, 2.198], [0.395, 2.65, 12.952], [11.266, 4.548, 7.083], [6.569, 5.078, 3.251], [9.568, 7.22, 6.594], [7.398, 11.77, 5.077], [7.422, 4.105, 6.685], [4.661, 5.906, 8.815], [3.423, 8.884, 4.908], [12.422, 6.775, 1.224], [3.647, 1.638, 1.734], [7.047, 6.883, 11.015], [4.773, 1.636, 7.673], [1.456, 3.435, 7.681], [5.517, 11.638, 1.991], [4.829, 9.391, 12.195], [10.331, 11.174, 6.066], [2.943, 5.579, 4.928], [9.423, 8.42, 9.92], [0.795, 11.001, 5.374]], "S": [[2.809, 9.617, 0.239], [0.337, 8.89, 10.404], [8.394, 10.278, 6.655], [1.794, 3.288, 1.811], [11.502, 0.971, 10.803], [6.979, 2.114, 7.631], [10.011, 12.236, 0.614], [2.261, 10.438, 3.8], [9.315, 6.804, 11.562], [4.593, 12.708, 8.877], [7.249, 8.4, 9.379], [5.821, 7.467, 12.812], [0.38, 0.186, 4.901], [9.555, 12.709, 4.655], [9.773, 10.392, 10.842], [0.95, 1.361, 8.288], [8.096, 1.843, 11.629], [1.677, 10.83, 7.423], [10.902, 8.073, 8.35], [11.308, 12.107, 7.845], [4.609, 8.015, 3.203], [11.424, 6.149, 5.598], [4.682, 2.364, 12.728], [2.189, 7.472, 6.111], [1.799, 12.179, 10.659], [8.157, 3.687, 4.537], [4.013, 9.334, 10.093], [6.299, 4.969, 10.224], [7.299, 10.342, 3.117]], "Se": [[3.599, 3.468, 8.81], [1.27, 6.66, 2.763], [11.72, 9.112, 0.922], [0.364, 5.607, 12.345], [11.842, 9.645, 5.069], [12.87, 4.797, 8.82], [1.354, 3.713, 5.359], [11.019, 2.679, 1.193], [5.072, 9.897, 6.327], [3.803, 0.722, 5.667], [6.303, 11.156, 12.652], [7.456, 4.576, 0.97], [4.771, 3.259, 3.451], [5.751, 5.76, 6.527], [10.817, 2.456, 6.071], [9.124, 5.037, 8.153], [10.345, 6.065, 2.024], [0.694, 0.054, 0.943], [7.243, 0.72, 2.119]]}}, "structure_relaxed_by_dft": {"cubic_cell_side_angstrom": 12.962, "positions_angstrom": {"Ge": [[10.006, 1.216, 12.509], [12.826, 12.447, 11.848], [1.983, 5.785, 0.748], [6.496, 1.777, 4.331], [2.131, 10.098, 11.175], [6.764, 8.217, 4.175], [11.833, 10.203, 11.738], [8.961, 8.609, 0.83], [6.745, 2.357, 0.367], [3.876, 11.598, 7.029], [12.427, 0.724, 6.787], [11.47, 0.607, 2.325], [0.33, 2.773, 12.919], [11.336, 4.437, 7.022], [6.828, 5.162, 3.122], [9.442, 6.998, 6.727], [7.566, 11.616, 5.019], [7.467, 4.018, 6.702], [4.672, 5.687, 8.826], [3.56, 8.753, 4.92], [11.881, 6.918, 1.426], [3.606, 2.039, 1.809], [6.995, 6.864, 11.018], [4.848, 1.472, 7.644], [1.537, 3.366, 7.629], [5.646, 11.499, 1.958], [4.838, 9.44, 12.169], [10.482, 11.091, 6.004], [2.626, 5.659, 4.405], [9.392, 8.414, 9.949], [0.947, 10.907, 5.429]], "S": [[2.874, 9.658, 0.288], [0.315, 8.92, 10.626], [8.599, 10.072, 6.502], [1.69, 3.553, 1.756], [11.475, 0.974, 10.821], [7.01, 2.009, 7.639], [10.077, 12.369, 0.786], [2.493, 10.447, 3.919], [9.196, 6.862, 11.644], [4.797, 12.547, 8.843], [7.21, 8.42, 9.411], [5.65, 7.404, 12.717], [0.438, 0.037, 4.892], [9.685, 12.568, 4.576], [9.815, 10.414, 10.817], [1.025, 1.282, 8.244], [8.028, 1.673, 11.579], [1.848, 10.762, 7.474], [10.843, 7.898, 8.426], [11.349, 12.055, 7.827], [4.639, 7.906, 3.191], [11.291, 6.03, 5.553], [4.638, 2.483, 12.704], [2.392, 7.268, 6.074], [1.777, 12.242, 10.699], [8.212, 3.686, 4.582], [3.956, 9.42, 10.081], [6.416, 4.904, 10.217], [7.465, 10.148, 2.995]], "Se": [[3.653, 3.251, 8.871], [0.888, 6.925, 2.733], [11.458, 9.337, 0.998], [12.656, 5.746, 12.509], [12.05, 9.512, 5.147], [0.027, 4.806, 8.735], [1.597, 3.595, 5.331], [10.923, 2.859, 1.041], [5.21, 9.684, 6.408], [3.855, 0.601, 5.658], [6.326, 11.187, 12.545], [7.758, 4.377, 0.989], [4.9, 3.563, 3.464], [5.757, 5.592, 6.583], [10.966, 2.362, 5.935], [9.214, 4.739, 8.219], [9.726, 6.849, 2.451], [0.72, 0.252, 0.94], [7.164, 0.729, 2.11]]}}, "run_times": ["a learned potential's quench at 0.5 K/ps in LAMMPS, 4 melts to a run, 4 runs (401 to 402 atoms): 4,900 to 5,029 s each on 4 vCPUs (Intel Xeon).", "a learned potential's quench of 6 small cells in LAMMPS (79 atoms): 337 s on 4 vCPUs (AMD EPYC).", "r²SCAN-D3 relaxation, 6 runs (79 to 82 atoms): 38 to 226 s each on 16 vCPUs (AMD EPYC, Intel Xeon).", "r²SCAN-D3 single point, 6 runs (79 to 82 atoms): 7 to 21 s each on 16 vCPUs (AMD EPYC).", "HSE06 single point, 6 runs (79 to 82 atoms): 22 to 35 s each on 16 vCPUs (AMD EPYC)."]}